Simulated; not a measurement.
{"title": "Zn dissolved in IrAl", "series": ["Guests in IrAl, on the Al site", "Guests in IrAl, on the Ir site", "Zn in intermetallic compounds, on a host atom's site"], "method": "Plane-wave PAW DFT in our DFT code, in a neutral periodic cell of the ideal crystal, of fixed size, at 0 K, with no zero-point energy or spin–orbit coupling. The learned potential PET-OMat-S 1.0 proposed starting structures, and gives none of the values. r²SCAN relaxed them with quicker settings: a 2×2×2 k-mesh, a smearing of 0.2 eV, coarser grids, larger cores for a host's late metals, and plane waves that fade out around 390 eV. r²SCAN's energies are single points at those structures, on a 5×5×5 mesh (interpolated from a coarser one) with that cutoff at 570 eV and a search for lower electronic and magnetic states, and are extrapolated from a smearing of 0.1 eV to none. PBEsol, RPBE and optB86b-vdW gave single points on the coarse mesh, with spin only where r²SCAN has moments and with those structures stretched to each one's own lattice, and take r²SCAN's correction for the mesh.", "definitions": "A solution energy is that of putting one guest atom in the crystal, and is positive where that costs energy. The guest comes from hexagonal close-packed Zn. A removed host atom joins its own pure element (face-centred cubic Ir; face-centred cubic Al), so energies for different sites aren't for one equilibrium. A relaxation volume is by how much the defect would swell a free crystal, from the cell's pressure. The strain energy is roughly what that swelling would take off the solution energy, and hasn't been taken off.", "known_errors": "These solution energies haven't been checked against measurements. In tests, a final mesh 1.6 times as dense moved 9 solution energies by 0.03 eV on average (0.9% of their size, and 0.06 eV at most). Cells of twice the size moved 15 solution energies by 0.05 eV on average (1.4% of their size, and 0.19 eV at most). VASP in our DFT code's place moved 9 solution energies by 0.01 eV on average (0.3% of their size, and 0.03 eV at most).", "host": {"name": "IrAl", "structure": "CsCl type", "space_group": "Pm-3m (221)", "r²SCAN lattice constants, Å": [2.994, 2.994, 2.994], "r²SCAN bulk modulus, GPa": 250, "supercell": "108 sites, at least 12.7 Å from their images", "formation energy, eV per atom": {"r²SCAN": -1.04, "PBEsol": -0.93, "RPBE": -0.92, "optB86b-vdW": -0.93}, "r²SCAN mean Bader charges, e": {"Ir": -2.33, "Al": 2.33}}, "sites": {"on the Ir site": {"solution energy, eV": {"against pure Ir": {"r²SCAN": 2.01, "PBEsol": 1.84, "RPBE": 1.9, "optB86b-vdW": 1.91}}, "agreement": "r²SCAN, PBEsol, RPBE and optB86b-vdW put it from 1.84 to 2.01 eV, a spread of 8% of r²SCAN's value.", "in r²SCAN": {"guest's nearest atoms' distances, Å": {"Al": [2.59, 2.59, 2.6, 2.6, 2.6, 2.6, 2.6, 2.6], "Ir": [2.98, 2.98, 2.98, 2.99, 2.99, 2.99]}, "guest's Bader charge, e": -0.26, "guest's Bader volume, Å³": 13.6, "guest's moment, μB": 0.0, "relaxation volume, Å³": 1.1, "those distances in the perfect crystal, Å": {"Al": [2.59, 2.59, 2.59, 2.59, 2.59, 2.59, 2.59, 2.59], "Ir": [2.99, 2.99, 2.99, 2.99, 2.99, 2.99]}, "guest's distance from the site, Å": 0.01, "largest move of a host atom, Å": 0.01, "strain energy of the fixed cell, eV": 0.0, "atoms around the guest (x y z from it, Å)": "Al -1.50 -1.50 1.50; Al -1.50 -1.50 -1.50; Al 1.50 -1.49 -1.50; Al 1.50 -1.49 1.50; Al -1.50 1.50 1.50; Al -1.50 1.50 -1.50; Al 1.50 1.50 1.50; Al 1.50 1.50 -1.50; Ir 0.00 -2.98 0.00; Ir -2.98 0.00 0.00; Ir 0.00 0.01 2.98; Ir 0.00 0.01 -2.99; Ir 2.99 0.01 0.00; Ir 0.00 2.99 0.00"}}, "on the Al site": {"solution energy, eV": {"against pure Al": {"r²SCAN": 0.88, "PBEsol": 0.87, "RPBE": 0.9, "optB86b-vdW": 0.85}}, "agreement": "r²SCAN, PBEsol, RPBE and optB86b-vdW put it from 0.85 to 0.90 eV, a spread of 6% of r²SCAN's value.", "in r²SCAN": {"guest's nearest atoms' distances, Å": {"Ir": [2.62, 2.62, 2.62, 2.62, 2.62, 2.62, 2.62, 2.62], "Al": [2.98, 2.98, 2.98, 2.98, 2.98, 2.98]}, "guest's Bader charge, e": 0.64, "guest's Bader volume, Å³": 9.4, "guest's moment, μB": 0.0, "relaxation volume, Å³": -0.3, "those distances in the perfect crystal, Å": {"Ir": [2.59, 2.59, 2.59, 2.59, 2.59, 2.59, 2.59, 2.59], "Al": [2.99, 2.99, 2.99, 2.99, 2.99, 2.99]}, "guest's distance from the site, Å": 0.0, "largest move of a host atom, Å": 0.03, "strain energy of the fixed cell, eV": 0.0, "atoms around the guest (x y z from it, Å)": "Ir -1.51 -1.51 -1.51; Ir 1.51 1.51 -1.51; Ir 1.51 -1.51 -1.51; Ir 1.51 -1.51 1.51; Ir -1.51 1.51 1.51; Ir 1.51 1.51 1.51; Ir -1.51 1.51 -1.51; Ir -1.51 -1.51 1.51; Al 0.00 0.00 -2.98; Al 0.00 0.00 2.98; Al 0.00 -2.98 0.00; Al -2.98 0.00 0.00; Al 0.00 2.98 0.00; Al 2.98 0.00 0.00"}}}, "notes_on_the_results": {"doubts": ["In r²SCAN this ideal crystal would gain by forming vacancies at any chemical potentials, so a real one probably differs from it, and nothing is given for an equilibrium."]}, "run_times": ["r²SCAN relaxation of the perfect supercell, in our DFT code (108 atoms): 48 s on 16 vCPUs (AMD EPYC).", "r²SCAN single points at the full cutoff, on the fine mesh with a search for lower electronic states, and on the coarse mesh, in our DFT code, 3 runs (108 atoms): 35 to 37 s each on one H100.", "single points in PBEsol, RPBE, optB86b-vdW, in our DFT code, 3 runs (108 atoms): 11 s each on one H100.", "relaxations of a reference crystal or molecule in each functional, in our DFT code, 8 runs (1 to 2 atoms): 6 to 16 s each on 8 vCPUs (AMD EPYC, Intel Xeon).", "a search for single sites' forms with the learned potential PET-OMat-S 1.0, which only proposes structures, 2 runs (108 atoms): 38 to 61 s each on 4 vCPUs (AMD EPYC).", "r²SCAN relaxations of one site, in our DFT code, 2 runs (108 atoms): 30 to 41 s each on 8 vCPUs (AMD EPYC)."]}